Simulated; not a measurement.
{"material": "R-3m RbHoO₂(0001) on I4₁/a NbO₂(100)", "family": "junctions of semiconductors and insulators", "design": {"substrate": "NbO2", "film": "RbHoO2", "fit": 1}, "method": "One abrupt interface between two stoichiometric slabs in vacuum, at 0 K, with the film strained to the substrate. Indices are on the axes of each space group's standard setting. Each crystal was relaxed beforehand in r²SCAN+rVV10 in VASP. The learned potential PET-MAD ranked its faces and endings, and with D3 chose the arrangement, and but for magnetic metals and some other magnets set the film's thinning and inner displacements and each slab's far face, which DFT holds as they are. r²SCAN+rVV10 in our DFT code (PAW, 480 eV, dipole correction) relaxed up to 6 Å on each side of the interface, and the same atoms of each slab alone, for up to three pairs of endings. The values are those of the pair with the highest work of separation less the cost of its two cuts, which is the potential's less what the bare slabs gain in DFT. Band edges are those of the unstrained bulk crystals in HSE06, plus any spin–orbit shift from r²SCAN in VASP, lined up by the atoms' potentials in each slab's middle, and followed to the interface along any field there.", "check_against_measurements": {"summary": "The valence offsets were compared with published measurements on 103 pairs, whatever face was measured, and the conduction offsets on 40, many of them derived from measured gaps. They were 0.91 and 0.93 eV off (root mean square). Half of the valence offsets were within 0.38 eV, but 19 missed by over 1 eV, and the worst by 3.9 eV. Sorted afterwards, those with a face that is said to be made neutral by a partly filled plane, or with a warning of a field, did no better than predicting no change, and those with a gap of over 6 eV were about 1.2 eV off. The work and the dipole are unchecked. About a fifth of the library was added after this comparison: most of its magnets, ordered alloys and semimetals, every crystal of over 24 atoms, and those with Pr, Nd or a noble gas.", "properties": {"valence offset": {"bar": "missed, with a mean error in a change of 0.92 eV, against a bar of 0.35 and 1.76 for predicting no change", "least_change_taken_as_resolved": "0.95 eV"}, "conduction offset": {"bar": "missed, with a mean error in a change of 0.70 eV, against a bar of 0.35 and 1.42 for predicting no change", "least_change_taken_as_resolved": "0.95 eV"}}}, "known_limit": "Where our DFT code holds a lanthanide's 4f shell in the core, it uses pslibrary's PAW files with an added f projector. That projector was set by agreement with VASP, so a repeat in VASP isn't wholly independent. Our DFT code often warns that a k-mesh, which is shifted off Γ, lacks the crystal's symmetry. For 107 bulk crystals with that warning, the HSE06 gaps were within 0.1 eV of VASP's. Its effect on the slabs is untested.", "warnings": ["The 4f electrons of Ho are held in the core, as for a trivalent atom, by pslibrary's PAW files with an added f projector that was set by agreement with VASP.", "Only those faces of NbO₂ that have small cells were tried, so it may have one of lower energy.", "Nothing tests how far the two crystals would react in time, or whether this interface could be grown. Other faces, endings or oxygen contents can give very different values."], "caution": "Some of these results are doubtful; see the notes after them.", "substrate": {"formula": "NbO2", "space_group": "I4_1/a", "lattice_lengths_A": [13.685, 13.685, 5.986], "face": "(100)", "cells_in_the_ending": 1, "outer_planes_before_relaxing": "O₄, Nb₈O₈ at 1.5 Å, O₄ at 3.0 Å", "on_the_relaxed_bare_face": "each element's outermost atom lies at a depth of 0.0 Å for O and 1.1 Å for Nb", "hse06_gap_eV": 1.52, "r2scan_rvv10_gap_without_spin_orbit_coupling_eV": 0.72, "spin_orbit_coupling_included": true, "bare_ionisation_energy_eV": 4.89, "bare_electron_affinity_eV": 3.37}, "film": {"formula": "RbHoO2", "space_group": "R-3m", "lattice_lengths_A": [3.446, 3.446, 19.424], "face": "(0001)", "cells_in_the_ending": 2, "outer_planes_before_relaxing": "Rb, O₂ at 2.1 Å", "on_the_relaxed_bare_face": "each element's outermost atom lies at a depth of 0.0 Å for Rb, 1.8 Å for O and 2.9 Å for Ho", "note": "The lattice lengths are the unstrained crystal's, and the bare levels the strained film's.", "hse06_gap_eV": 5.06, "r2scan_rvv10_gap_without_spin_orbit_coupling_eV": 4.07, "spin_orbit_coupling_included": true, "bare_ionisation_energy_eV": 2.21, "bare_electron_affinity_eV": -2.85}, "fit": "8 cells of RbHoO₂(0001) on 1 of NbO₂(100), with [1-100] along [001], in 81.9 Å² and 288 atoms; the film is strained by +0.3% and −0.7% in the plane and +0.1% along its normal", "values": {"valence_offset_eV": 0.35, "conduction_offset_eV": 3.9, "work_of_separation_J_per_m2": 0.38, "shortest_distance_across_A": 3.02, "interface_dipole_eV": -2.32, "alignment": "staggered (type II), with the lower conduction edge in NbO₂ and the higher valence edge in RbHoO₂"}, "standard_errors": {"work_of_separation_J_per_m2": 0.01, "interface_dipole_eV": 0.01, "shortest_distance_across_A": 0.02}, "definitions": {"valence_offset_eV": "The film's valence edge less the substrate's.", "conduction_offset_eV": "The film's conduction edge less the substrate's.", "work_of_separation_J_per_m2": "The energy to part the interface into two relaxed slabs, with the film still strained.", "shortest_distance_across_A": "The shortest distance between an atom of the substrate and one of the film.", "interface_dipole_eV": "How far joining raises the film's levels against the substrate's, from where a common vacuum level puts them.", "standard_errors": "Rough allowances for tied endings, a field in a slab, charge in r²SCAN's bands or a semimetal's gap on the k-mesh. They aren't statistical, and leave out the method's own error."}, "search": ["the learned potential PET-MAD, with D3's dispersion, relaxed 32 placings of 2 pairs of endings, and has a work of separation of 0.55 J/m² for this one", "NbO₂ ends, before relaxing and in one cell of its face, in O₄, Nb₈O₈ at 1.5 Å, O₄ at 3.0 Å", "RbHoO₂(0001) is made neutral by a partly filled outer plane, and ends, before relaxing and in 2 cells of its face, in Rb, O₂ at 2.1 Å", "the potential has no spin, and was given Y in place of Ho"], "other_endings": ["in the same DFT with NbO₂ ending in another arrangement of the same planes, which ranks 0.04 J/m² behind: valence offset +0.35 eV, conduction offset +3.90 eV, dipole −2.34 eV and work of separation 0.36 J/m², with a bare ionisation energy of 4.90 eV for NbO₂ and Rb–O nearest across (its joined cell's furthest atom, of Nb, moved 0.50 Å; less sure, for next to no gap in the joined cell and states deep in a bare slab's gap)", "another pair of endings ties with the first, in this ranking or in the potential's alone, so its values could have come first"], "bonding": "shortest distance across 3.02 Å (Rb–O, the film's atom first); contacts within 1.17 times their covalent radii and 0.7 Å of both atoms' shortest: Rb–O 13.4 per nm² at 3.02–3.30 Å", "structure": {"cell_A": [[5.986, 0.0, 0.0], [0.0, 13.685, 0.0], [0.0, 0.0, 61.44]], "symbols": "O O O O Nb Nb O O O O Nb Nb O O Nb Nb O O Nb Nb O O O O O O O O Nb Nb O O Nb Nb O O Nb Nb O O O O Nb Nb O O O O O O O O Nb Nb O O O O Nb Nb O O Nb Nb O O Nb Nb O O O O O O O O Nb Nb Nb Nb O O O O Nb Nb O O O O Nb Nb O O O O O O O O Nb Nb O O O O Nb Nb O O Nb Nb O O Nb Nb O O O O O O O O Nb Nb O O Nb Nb O O Nb Nb O O O O Nb Nb O O O O O O O O Nb Nb O O O O Nb Nb O O Nb Nb O O Nb Nb O O O O O O O O Nb Nb O O Nb Nb O O Nb Nb O O O O Nb Nb O O O O Rb O O Ho Ho O O Rb Rb O O Ho Ho O O Rb Rb O O Ho Ho O O Rb Rb O O Ho Ho O O Rb Rb O O Ho Ho O O Rb Rb O O Ho Ho O O Rb Rb O O Ho Ho O O Rb Rb O O Ho Ho O O Rb Rb O O Ho Ho O O Rb Rb O O Ho Ho O O Rb Rb O O Ho Ho O O Rb Rb O O Ho Ho O O Rb", "substrate_atoms": 192, "positions_from_the_learned_potential_A": [[5.23, 12.0, 6.75], [5.25, 5.16, 6.75], [2.25, 12.0, 6.79], [2.23, 5.16, 6.79], [2.05, 1.74, 8.25], [2.44, 8.58, 8.25], [3.79, 7.15, 7.81], [0.7, 0.31, 7.81], [0.7, 3.18, 7.84], [3.79, 10.02, 7.84], [0.72, 11.84, 7.91], [3.76, 5.0, 7.91], [3.76, 3.04, 7.94], [0.72, 9.89, 7.94], [3.75, 12.17, 7.97], [0.73, 5.33, 7.97], [0.7, 7.28, 7.91], [3.78, 0.44, 7.91], [5.09, 8.58, 8.43], [5.39, 1.74, 8.42], [2.24, 12.02, 9.39], [2.25, 5.17, 9.39], [5.24, 11.98, 9.37], [5.23, 5.14, 9.37], [2.51, 1.6, 10.04], [1.98, 8.46, 10.04], [5.17, 1.68, 10.23], [5.3, 8.52, 10.24], [2.45, 5.07, 11.43], [2.04, 11.92, 11.43], [0.72, 6.39, 11.47], [3.77, 13.23, 11.47], [3.63, 1.47, 11.65], [0.86, 8.32, 11.65], [3.72, 10.56, 11.42], [0.76, 3.72, 11.42], [0.95, 1.76, 11.46], [3.54, 8.6, 11.46], [0.71, 10.39, 11.46], [3.78, 3.54, 11.46], [3.84, 6.62, 11.47], [0.64, 13.47, 11.47], [5.36, 11.9, 11.65], [5.11, 5.06, 11.64], [5.22, 1.72, 12.87], [5.25, 8.56, 12.87], [2.31, 1.71, 13.06], [2.18, 8.55, 13.06], [2.18, 5.14, 13.4], [2.31, 11.98, 13.4], [5.25, 5.13, 13.59], [5.22, 11.97, 13.59], [5.08, 8.56, 14.79], [5.39, 1.72, 14.79], [0.68, 0.17, 14.94], [3.81, 7.01, 14.94], [3.79, 10.09, 14.94], [0.7, 3.25, 14.94], [3.56, 5.0, 14.94], [0.93, 11.84, 14.94], [0.74, 9.93, 14.94], [3.75, 3.09, 14.94], [0.9, 5.28, 14.95], [3.59, 12.12, 14.95], [3.76, 0.36, 14.95], [0.73, 7.2, 14.95], [2.07, 1.71, 15.07], [2.42, 8.55, 15.07], [5.25, 5.13, 16.32], [5.23, 11.97, 16.32], [2.19, 5.13, 16.48], [2.3, 11.98, 16.48], [5.29, 8.55, 16.83], [5.19, 1.71, 16.83], [2.24, 8.56, 16.98], [2.25, 1.71, 16.98], [5.42, 11.97, 18.23], [5.06, 5.13, 18.23], [0.59, 8.4, 18.36], [3.89, 1.56, 18.36], [3.73, 13.33, 18.36], [0.76, 6.49, 18.36], [0.76, 3.75, 18.36], [3.73, 10.6, 18.36], [3.92, 8.68, 18.36], [0.57, 1.84, 18.36], [3.69, 3.6, 18.36], [0.8, 10.44, 18.36], [0.81, 13.52, 18.37], [3.68, 6.67, 18.37], [2.4, 5.13, 18.51], [2.09, 11.97, 18.51], [2.23, 8.56, 19.72], [2.26, 1.72, 19.72], [5.3, 8.55, 19.9], [5.17, 1.71, 19.9], [5.17, 11.98, 20.24], [5.3, 5.14, 20.24], [2.26, 11.97, 20.43], [2.23, 5.13, 20.43], [2.09, 1.72, 21.64], [2.4, 8.56, 21.64], [3.68, 7.01, 21.78], [0.81, 0.17, 21.78], [0.8, 3.25, 21.78], [3.69, 10.09, 21.78], [0.57, 11.84, 21.78], [3.92, 5.0, 21.78], [3.73, 3.09, 21.79], [0.76, 9.93, 21.79], [3.89, 12.12, 21.79], [0.59, 5.28, 21.79], [0.76, 7.2, 21.79], [3.73, 0.36, 21.79], [5.06, 8.55, 21.92], [5.42, 1.71, 21.92], [2.25, 11.97, 23.16], [2.24, 5.13, 23.16], [5.19, 11.98, 23.32], [5.29, 5.13, 23.32], [2.3, 1.71, 23.67], [2.19, 8.55, 23.67], [5.23, 1.71, 23.83], [5.25, 8.56, 23.83], [2.42, 5.13, 25.07], [2.07, 11.97, 25.07], [0.73, 6.49, 25.2], [3.76, 13.33, 25.2], [3.59, 1.56, 25.2], [0.9, 8.4, 25.2], [3.75, 10.6, 25.2], [0.74, 3.75, 25.2], [0.93, 1.84, 25.2], [3.56, 8.68, 25.2], [0.7, 10.44, 25.21], [3.79, 3.6, 25.21], [3.81, 6.67, 25.21], [0.68, 13.52, 25.21], [5.39, 11.97, 25.35], [5.08, 5.13, 25.35], [5.22, 1.72, 26.56], [5.25, 8.56, 26.56], [2.31, 1.71, 26.75], [2.18, 8.55, 26.75], [2.18, 5.14, 27.08], [2.31, 11.98, 27.08], [5.25, 5.13, 27.27], [5.22, 11.97, 27.27], [5.11, 8.63, 28.48], [5.37, 1.78, 28.5], [0.64, 0.21, 28.69], [3.85, 7.06, 28.69], [3.78, 10.14, 28.7], [0.71, 3.3, 28.7], [3.54, 5.08, 28.69], [0.95, 11.92, 28.67], [0.76, 9.96, 28.76], [3.73, 3.12, 28.74], [0.86, 5.36, 28.51], [3.62, 12.2, 28.5], [3.78, 0.45, 28.68], [0.72, 7.3, 28.71], [2.05, 1.75, 28.71], [2.45, 8.6, 28.7], [5.3, 5.17, 29.92], [5.18, 12.0, 29.92], [1.99, 5.25, 30.11], [2.49, 12.1, 30.1], [5.2, 8.55, 30.82], [5.19, 1.68, 30.79], [2.29, 8.52, 30.8], [2.3, 1.63, 30.79], [5.35, 11.93, 31.73], [5.1, 5.1, 31.74], [3.78, 13.24, 32.3], [0.7, 6.41, 32.25], [0.73, 8.38, 32.04], [3.74, 1.54, 32.35], [0.73, 3.78, 32.19], [3.77, 10.63, 32.27], [3.75, 8.64, 32.39], [0.72, 1.8, 32.03], [3.8, 3.66, 32.34], [0.69, 10.51, 32.34], [0.69, 13.34, 32.36], [3.8, 6.52, 32.39], [2.44, 5.1, 31.91], [2.08, 11.93, 31.91], [2.19, 8.53, 33.42], [2.19, 1.67, 33.4], [5.29, 8.53, 33.45], [5.29, 1.67, 33.42], [1.02, 6.8, 54.69], [2.82, 6.8, 52.74], [5.94, 5.09, 52.85], [4.85, 6.8, 51.75], [1.89, 5.08, 51.6], [0.84, 6.8, 50.47], [3.9, 5.09, 50.52], [5.86, 5.09, 48.42], [2.86, 6.8, 48.42], [1.87, 5.09, 46.32], [4.86, 6.8, 46.32], [3.86, 5.09, 45.18], [0.87, 6.8, 45.18], [5.86, 5.09, 44.04], [2.86, 6.8, 44.04], [4.86, 6.8, 41.94], [1.87, 5.09, 41.94], [0.89, 6.8, 39.96], [3.82, 5.09, 39.91], [2.87, 6.8, 38.65], [5.84, 5.09, 38.77], [4.9, 6.8, 37.67], [1.79, 5.09, 37.58], [0.75, 6.82, 35.65], [1.02, 10.22, 54.69], [2.82, 10.22, 52.74], [5.94, 8.51, 52.85], [4.85, 10.22, 51.75], [1.89, 8.51, 51.6], [0.84, 10.22, 50.47], [3.9, 8.51, 50.52], [5.86, 8.51, 48.42], [2.86, 10.22, 48.42], [1.87, 8.51, 46.32], [4.86, 10.22, 46.32], [3.86, 8.51, 45.18], [0.87, 10.22, 45.18], [5.86, 8.51, 44.04], [2.86, 10.22, 44.04], [4.86, 10.22, 41.94], [1.87, 8.51, 41.94], [0.89, 10.22, 39.95], [3.82, 8.51, 39.91], [2.87, 10.22, 38.65], [5.84, 8.51, 38.78], [4.9, 10.22, 37.67], [1.79, 8.51, 37.59], [0.77, 10.18, 35.65], [1.02, 13.64, 54.69], [2.82, 13.64, 52.74], [5.94, 11.93, 52.85], [4.85, 13.64, 51.75], [1.89, 11.93, 51.6], [0.84, 13.64, 50.47], [3.9, 11.93, 50.52], [5.86, 11.93, 48.42], [2.86, 13.64, 48.42], [1.87, 11.93, 46.32], [4.86, 13.64, 46.32], [3.86, 11.93, 45.18], [0.87, 13.64, 45.18], [5.86, 11.93, 44.04], [2.86, 13.64, 44.04], [4.86, 13.64, 41.94], [1.87, 11.93, 41.94], [0.89, 13.64, 39.95], [3.82, 11.93, 39.91], [2.87, 13.64, 38.64], [5.84, 11.93, 38.77], [4.9, 13.64, 37.66], [1.79, 11.93, 37.58], [0.75, 13.68, 35.64], [1.02, 3.38, 54.69], [2.82, 3.37, 52.74], [5.94, 1.66, 52.85], [4.85, 3.37, 51.75], [1.89, 1.66, 51.6], [0.84, 3.37, 50.47], [3.9, 1.66, 50.52], [5.86, 1.67, 48.42], [2.86, 3.38, 48.42], [1.87, 1.67, 46.32], [4.86, 3.38, 46.32], [3.86, 1.67, 45.18], [0.87, 3.38, 45.18], [5.86, 1.67, 44.04], [2.86, 3.38, 44.04], [4.86, 3.38, 41.94], [1.87, 1.67, 41.94], [0.89, 3.38, 39.96], [3.82, 1.67, 39.91], [2.87, 3.38, 38.65], [5.84, 1.66, 38.78], [4.9, 3.38, 37.67], [1.79, 1.67, 37.59], [0.75, 3.35, 35.65]], "relaxed_positions_A": [[5.23, 12.0, 6.75], [5.25, 5.16, 6.75], [2.25, 12.0, 6.79], [2.23, 5.16, 6.79], [2.05, 1.74, 8.25], [2.44, 8.58, 8.25], [3.79, 7.15, 7.81], [0.7, 0.31, 7.81], [0.7, 3.18, 7.84], [3.79, 10.02, 7.84], [0.72, 11.84, 7.91], [3.76, 5.0, 7.91], [3.76, 3.04, 7.94], [0.72, 9.89, 7.94], [3.75, 12.17, 7.97], [0.73, 5.33, 7.97], [0.7, 7.28, 7.91], [3.78, 0.44, 7.91], [5.09, 8.58, 8.43], [5.39, 1.74, 8.42], [2.24, 12.02, 9.39], [2.25, 5.17, 9.39], [5.24, 11.98, 9.37], [5.23, 5.14, 9.37], [2.51, 1.6, 10.04], [1.98, 8.46, 10.04], [5.17, 1.68, 10.23], [5.3, 8.52, 10.24], [2.45, 5.07, 11.43], [2.04, 11.92, 11.43], [0.72, 6.39, 11.47], [3.77, 13.23, 11.47], [3.63, 1.47, 11.65], [0.86, 8.32, 11.65], [3.72, 10.56, 11.42], [0.76, 3.72, 11.42], [0.95, 1.76, 11.46], [3.54, 8.6, 11.46], [0.71, 10.39, 11.46], [3.78, 3.54, 11.46], [3.84, 6.62, 11.47], [0.64, 13.47, 11.47], [5.36, 11.9, 11.65], [5.11, 5.06, 11.64], [5.22, 1.72, 12.87], [5.25, 8.56, 12.87], [2.31, 1.71, 13.06], [2.18, 8.55, 13.06], [2.18, 5.14, 13.4], [2.31, 11.98, 13.4], [5.25, 5.13, 13.59], [5.22, 11.97, 13.59], [5.08, 8.56, 14.79], [5.39, 1.72, 14.79], [0.68, 0.17, 14.94], [3.81, 7.01, 14.94], [3.79, 10.09, 14.94], [0.7, 3.25, 14.94], [3.56, 5.0, 14.94], [0.93, 11.84, 14.94], [0.74, 9.93, 14.94], [3.75, 3.09, 14.94], [0.9, 5.28, 14.95], [3.59, 12.12, 14.95], [3.76, 0.36, 14.95], [0.73, 7.2, 14.95], [2.07, 1.71, 15.07], [2.42, 8.55, 15.07], [5.25, 5.13, 16.32], [5.23, 11.97, 16.32], [2.19, 5.13, 16.48], [2.3, 11.98, 16.48], [5.29, 8.55, 16.83], [5.19, 1.71, 16.83], [2.24, 8.56, 16.98], [2.25, 1.71, 16.98], [5.42, 11.97, 18.23], [5.06, 5.13, 18.23], [0.59, 8.4, 18.36], [3.89, 1.56, 18.36], [3.73, 13.33, 18.36], [0.76, 6.49, 18.36], [0.76, 3.75, 18.36], [3.73, 10.6, 18.36], [3.92, 8.68, 18.36], [0.57, 1.84, 18.36], [3.69, 3.6, 18.36], [0.8, 10.44, 18.36], [0.81, 13.52, 18.37], [3.68, 6.67, 18.37], [2.4, 5.13, 18.51], [2.09, 11.97, 18.51], [2.23, 8.56, 19.72], [2.26, 1.72, 19.72], [5.3, 8.55, 19.9], [5.17, 1.71, 19.9], [5.17, 11.98, 20.24], [5.3, 5.14, 20.24], [2.26, 11.97, 20.43], [2.23, 5.13, 20.43], [2.09, 1.72, 21.64], [2.4, 8.56, 21.64], [3.68, 7.01, 21.78], [0.81, 0.17, 21.78], [0.8, 3.25, 21.78], [3.69, 10.09, 21.78], [0.57, 11.84, 21.78], [3.92, 5.0, 21.78], [3.73, 3.09, 21.79], [0.76, 9.93, 21.79], [3.89, 12.12, 21.79], [0.59, 5.28, 21.79], [0.76, 7.2, 21.79], [3.73, 0.36, 21.79], [5.06, 8.55, 21.92], [5.42, 1.71, 21.92], [2.25, 11.97, 23.16], [2.24, 5.13, 23.16], [5.19, 11.98, 23.32], [5.29, 5.13, 23.32], [2.3, 1.71, 23.67], [2.19, 8.55, 23.67], [5.23, 1.71, 23.83], [5.25, 8.56, 23.83], [2.42, 5.13, 25.07], [2.07, 11.97, 25.07], [0.73, 6.49, 25.2], [3.76, 13.33, 25.2], [3.59, 1.56, 25.2], [0.9, 8.4, 25.2], [3.75, 10.6, 25.2], [0.74, 3.75, 25.2], [0.93, 1.84, 25.2], [3.56, 8.68, 25.2], [0.7, 10.44, 25.21], [3.79, 3.6, 25.21], [3.81, 6.67, 25.21], [0.68, 13.52, 25.21], [5.39, 11.97, 25.35], [5.08, 5.13, 25.35], [5.22, 1.72, 26.56], [5.25, 8.56, 26.56], [2.31, 1.71, 26.75], [2.18, 8.55, 26.75], [2.18, 5.14, 27.08], [2.31, 11.98, 27.08], [5.25, 5.13, 27.27], [5.22, 11.97, 27.27], [5.12, 8.57, 28.48], [5.41, 1.73, 28.6], [0.68, 0.12, 28.6], [3.81, 7.05, 28.7], [3.83, 10.09, 28.73], [0.72, 3.3, 28.71], [3.59, 5.0, 28.53], [0.91, 11.88, 28.57], [0.74, 9.89, 28.71], [3.74, 3.11, 28.65], [0.91, 5.26, 28.6], [3.58, 12.13, 28.59], [3.77, 0.34, 28.71], [0.74, 7.23, 28.74], [2.05, 1.71, 28.76], [2.42, 8.57, 28.73], [5.2, 5.17, 29.98], [5.24, 11.96, 29.98], [2.33, 5.18, 30.13], [2.23, 11.93, 30.13], [5.22, 8.54, 30.78], [5.06, 1.8, 30.75], [2.28, 8.55, 30.77], [2.41, 1.79, 30.78], [5.1, 11.99, 31.81], [5.35, 5.16, 31.8], [3.79, 13.47, 32.29], [0.72, 6.57, 32.32], [0.68, 8.73, 32.06], [3.74, 1.88, 32.41], [0.73, 3.7, 32.21], [3.78, 10.5, 32.27], [3.71, 8.46, 32.38], [0.72, 1.59, 31.8], [3.76, 3.9, 32.37], [0.77, 10.7, 32.26], [0.76, 13.35, 32.09], [3.76, 6.44, 32.3], [2.12, 5.16, 31.96], [2.46, 12.0, 32.01], [2.16, 8.56, 33.4], [2.16, 1.72, 33.35], [5.29, 8.57, 33.41], [5.34, 1.72, 33.35], [0.97, 6.85, 54.51], [2.78, 6.85, 52.57], [5.9, 5.14, 52.67], [4.81, 6.85, 51.57], [1.84, 5.14, 51.42], [0.8, 6.85, 50.29], [3.86, 5.14, 50.34], [5.82, 5.14, 48.24], [2.82, 6.85, 48.24], [1.83, 5.14, 46.14], [4.82, 6.85, 46.14], [3.82, 5.14, 45.0], [0.83, 6.85, 45.0], [5.81, 5.14, 43.86], [2.82, 6.85, 43.86], [4.82, 6.85, 41.76], [1.83, 5.14, 41.76], [0.85, 6.85, 39.71], [3.78, 5.14, 39.65], [2.83, 6.85, 38.45], [5.8, 5.14, 38.58], [4.86, 6.86, 37.49], [1.75, 5.14, 37.38], [0.69, 6.88, 35.52], [0.97, 10.27, 54.51], [2.78, 10.27, 52.57], [5.9, 8.56, 52.67], [4.81, 10.27, 51.57], [1.84, 8.56, 51.42], [0.8, 10.27, 50.29], [3.86, 8.56, 50.34], [5.82, 8.56, 48.24], [2.82, 10.27, 48.24], [1.83, 8.56, 46.14], [4.82, 10.27, 46.14], [3.82, 8.56, 45.0], [0.83, 10.27, 45.0], [5.81, 8.56, 43.86], [2.82, 10.27, 43.86], [4.82, 10.27, 41.76], [1.83, 8.56, 41.76], [0.85, 10.28, 39.71], [3.78, 8.56, 39.66], [2.83, 10.28, 38.45], [5.8, 8.56, 38.6], [4.86, 10.27, 37.48], [1.74, 8.57, 37.4], [0.69, 10.26, 35.53], [0.97, 13.69, 54.51], [2.78, 13.69, 52.57], [5.9, 11.98, 52.67], [4.81, 13.69, 51.57], [1.84, 11.98, 51.42], [0.8, 13.69, 50.29], [3.86, 11.98, 50.34], [5.82, 11.98, 48.24], [2.82, 13.7, 48.24], [1.83, 11.98, 46.14], [4.82, 13.7, 46.14], [3.82, 11.98, 45.0], [0.83, 13.7, 45.0], [5.81, 11.98, 43.86], [2.82, 13.7, 43.86], [4.82, 13.7, 41.76], [1.83, 11.98, 41.76], [0.85, 13.69, 39.7], [3.78, 11.99, 39.65], [2.83, 13.7, 38.44], [5.8, 11.99, 38.58], [4.86, 13.7, 37.47], [1.75, 11.98, 37.38], [0.7, 13.74, 35.48], [0.97, 3.43, 54.51], [2.78, 3.43, 52.57], [5.9, 1.72, 52.67], [4.81, 3.43, 51.57], [1.84, 1.72, 51.42], [0.8, 3.43, 50.29], [3.86, 1.72, 50.34], [5.82, 1.72, 48.24], [2.82, 3.43, 48.24], [1.83, 1.72, 46.14], [4.82, 3.43, 46.14], [3.82, 1.72, 45.0], [0.83, 3.43, 45.0], [5.81, 1.72, 43.86], [2.82, 3.43, 43.86], [4.82, 3.43, 41.76], [1.83, 1.72, 41.76], [0.85, 3.43, 39.7], [3.78, 1.72, 39.65], [2.83, 3.43, 38.44], [5.8, 1.72, 38.59], [4.86, 3.43, 37.48], [1.74, 1.72, 37.39], [0.69, 3.39, 35.48]], "largest_force_eV_per_A": 0.041}, "notes_on_the_results": {"warnings": ["Alone, the slab of NbO₂ has states deep in its gap, as a face that isn't fully reconstructed does. Its bare levels, the dipole and the work may therefore be far from a real surface's, and so may the line-up where the crystals hardly bond.", "Alone, the slab of RbHoO₂ has states deep in its gap, as a face that isn't fully reconstructed does. Its bare levels, the dipole and the work may therefore be far from a real surface's, and so may the line-up where the crystals hardly bond."]}, "run_times": ["structure search with the learned potential PET-MAD and D3 (288 atoms): 910 s on 16 vCPUs (AMD EPYC).", "r²SCAN+rVV10 potentials and edges of a bulk crystal in our DFT code, 2 runs (4 to 48 atoms): 5 to 22 s each on 16 vCPUs (AMD EPYC).", "HSE06 band edges of a bulk crystal in our DFT code (48 atoms): 22 s on 60 vCPUs (AMD EPYC).", "HSE06 band edges of a bulk crystal in our DFT code (4 atoms): 18 s on 16 vCPUs (AMD EPYC).", "r²SCAN+rVV10 relaxation of a slab in our DFT code, 2 runs (288 atoms): 3,815 to 5,548 s each on 60 vCPUs (Intel Xeon).", "r²SCAN+rVV10 relaxation of a slab in our DFT code, 3 runs (288 atoms): 2,651 to 3,619 s each on 60 vCPUs (Intel Xeon).", "r²SCAN+rVV10 single point of a slab in our DFT code, 2 runs (288 atoms): 311 to 506 s each on 60 vCPUs (Intel Xeon).", "r²SCAN+rVV10 relaxation of a slab in our DFT code, 3 runs (96 to 192 atoms): 192 to 1,253 s each on 16 vCPUs (AMD EPYC, Intel Xeon).", "r²SCAN+rVV10 single point of a slab in our DFT code, 3 runs (96 to 192 atoms): 76 to 217 s each on 16 vCPUs (AMD EPYC, Intel Xeon)."]}